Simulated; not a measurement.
{"property": "local vibrational modes of a defect", "host": "SiGe, ordered as zinc blende (the real alloy is random)", "formula": "SiGe", "defect": "P on a site of Si paired with an interstitial F", "symbol": "P_Si–F_i", "charge": "0", "space_group_of_the_host": "F-43m", "series": ["Local modes of an interstitial F paired with another defect, in SiGe, ordered as zinc blende (the real alloy is random)", "Local modes of P_Si–F_i in SiGe, ordered as zinc blende (the real alloy is random), by charge", "Local modes of P_Si–F_i(0) across hosts"], "method": "Every value is calculated by DFT, and not measured, in the plane-wave PAW program VASP 6.6.1, and is in the meta-GGA r²SCAN unless it's under another method's name. The cell has 64 sites, on the lattice of r²SCAN in our DFT code, with a shifted 2×2×2 k-mesh, a cutoff of 500 eV and the PAW files F_GW_new, Ge_d, P_GW and Si. Each run began with a rough one in PBEsol. The form and spin that it starts from were the lowest at this charge in HSE06, in a search of many sites, shapes and spins in our DFT code, on an earlier build, in which this charge is stable for some Fermi levels. That leaves out states whose carrier spreads into the host's bands. Such a search misses a lower form in about 4% of cases. r²SCAN relaxed that start, and moved each light atom (F#2 and P#1) by ±0.02 Å along three axes. The other force constants began as the perfect supercell's in r²SCAN, with guessed springs for new bonds. Those that a local mode needs were then calculated, by further moves along it, until at least 95% of it lay along calculated moves. That analysis is by our own code. To compare methods, r²SCAN, the screened hybrid HSE06 and the GGAs PBEsol and RPBE were each set to relax the defect in a cell of 64 sites with one k-point, and to move it there along the highest of those modes, up to three (only the highest of a degenerate set), allowing for a small change in their shape. All keep that one lattice. Each method's own would change its values. There is no dispersion term, spin–orbit coupling, temperature or zero-point expansion of the lattice.", "lab_check": "For modes of heavier atoms, r²SCAN passed a check against 45 measured lines in semiconductors, with none in an oxide. It found no mode for one. Its harmonic values of the rest were 2.0% off on average and 9% at worst, and its changes between defects in one host were 8% off, with the right sign in 269 of the 270 that were over 3%. HSE06 was about 2% off, and PBEsol and RPBE 3 to 4% too low. Over both H and heavier atoms, 45 isotope shifts were 4.6% off. Most of the measured lines were read in abstracts, reviews and tables, and no mode in a gap of the host's bands was among them.", "known_error": "No larger cell was tried in this host. In silicon, a cell of this size with this k-mesh mostly gave wavenumbers up to 3% lower than one of 216 sites, and another structure for H beside Pt or Ag. Harder PAW files at 950 eV changed 115 defects' modes by 0.5% on average and 7% at most. Moving every atom changed three defects' by at most 0.2%. A mode near a band's edge can count as local in one cell and not in another, and one can be missed if it's weakly localised, above all in a gap, or if it lies mostly on a displaced neighbour. Under 1,000 cm⁻¹ HSE06's values, which come from its forces, are now and then rough. ", "definitions": "A local mode here lies outside the perfect crystal's phonon bands (over 1% above their top, or in a gap and 2.5% clear of them), and has at least 30% of its kinetic energy on the light atoms and their neighbours. The defect's other atoms may have modes of their own, which are given apart, and only where they were calculated and lie over 2% above the bands. The point group is that of the atoms within about 3 Å of the defect, to 0.05 Å. Modes that it makes degenerate are given as one, at their mean, since the cell's shape and its k-points can split them, and can lower the point group too. Wavenumbers are harmonic unless they're called anharmonic, and are for each element's commonest isotope. Whether a mode shows in infrared absorption or Raman scattering isn't calculated. A light atom's force constants and own wavenumbers are with every other atom held, along its three principal axes, and aren't lines of a spectrum. Its quartiles are those of the wavenumbers among which its kinetic energy along that axis is shared once all atoms move. Inside the host's bands these are rough, since they rest mostly on the perfect crystal's force constants, and are no sharp lines. A small v is a vacancy.", "notes": ["The perfect host's force constants were calculated with the PAW file Ge_d_GW in place of Ge_d."], "structure_in_r²SCAN": {"shape": "One P lies on a 4-fold site of Si, with 4 Ge at 2.38 to 2.45 Å and 1 F at 2.57 Å. One F lies between the sites, with 1 Si at 1.83 Å. Those two atoms are 2.57 Å apart.", "point_group": "Cs", "atoms_Å": {"P#1": "0.000 0.000 0.000", "F#2": "1.573 1.292 1.573", "Si#3": "2.639 0.247 2.639", "Ge#4": "-1.386 -1.345 -1.385", "Ge#5": "1.431 1.440 -1.357", "Ge#6": "-1.357 1.440 1.431", "Ge#7": "1.415 -1.423 1.415", "Ge#8": "4.298 1.462 1.404", "Si#9": "5.615 0.046 0.026", "Ge#10": "1.403 1.462 4.299", "Ge#11": "4.085 -1.236 4.086"}, "largest_force_left_eV/Å": 0.008}, "electrons_in_r²SCAN": {"net_spin_μB": 0, "least_gap_within_one_spin_at_the_k_point_eV": 1.25, "energies_of_other_net_spins_above_it_unrelaxed_with_64_sites_and_one_k_point_eV": {"2 μB": 1.24}}, "top_of_the_host's_phonon_bands_in_r²SCAN": "416 cm⁻¹, from the force constants of a perfect cell of 216 sites.", "local_modes": [{"r²SCAN_wavenumber_cm⁻¹": 427, "degeneracy": 1, "lies": "3% above the host's phonon bands", "motion": "It's mostly a motion of other atoms, with under a tenth of its kinetic energy on F#2 and P#1.", "shares_of_its_kinetic_energy": {"Si#3": 0.58, "Ge#10": 0.06, "Ge#8": 0.06}, "moves_for_a_longest_of_1": {"F#2": "-0.09 0.00 0.08", "Si#3": "0.72 0.00 -0.70", "Ge#7": "-0.05 0.00 0.05", "Ge#8": "-0.15 -0.05 0.11", "Si#9": "0.06 -0.08 -0.05", "Ge#10": "-0.12 0.05 0.15"}, "isotopes_in_r²SCAN": [{"change": "³⁰Si in place of ²⁸Si at Si#3", "wavenumber_cm⁻¹": 420, "shift_cm⁻¹": -6.9}], "by_method_with_64_sites_and_one_k_point_cm⁻¹": {"r²SCAN": 430, "HSE06": 438, "PBEsol": 421, "RPBE": 426}, "methods'_range_as_%_of_their_mean": 4.1}, {"r²SCAN_wavenumber_cm⁻¹": 423, "degeneracy": 1, "lies": "2% above the host's phonon bands", "motion": "It's mostly a motion of other atoms, with under a tenth of its kinetic energy on F#2 and P#1.", "shares_of_its_kinetic_energy": {"Si#3": 0.31, "Si#9": 0.07, "Ge#7": 0.06, "Ge#8": 0.03, "Ge#10": 0.02}, "moves_for_a_longest_of_1": {"P#1": "-0.03 -0.12 -0.04", "F#2": "0.17 0.07 0.17", "Si#3": "-0.44 -0.76 -0.48", "Ge#4": "-0.01 0.05 0.00", "Ge#5": "0.02 0.04 0.03", "Ge#6": "0.03 0.03 0.03", "Ge#7": "0.11 0.20 0.13", "Ge#8": "0.05 0.16 0.06", "Si#9": "0.06 -0.45 -0.08", "Ge#10": "0.04 0.15 0.06", "Ge#11": "0.03 0.06 0.03"}, "changes_of_bonds_with_those_moves": {"F#2–Si#3": -0.26, "P#1–Ge#4": -0.13, "P#1–F#2": 0.35}, "isotopes_in_r²SCAN": [{"change": "³⁰Si in place of ²⁸Si at Si#3", "no_value": "It then mixes with other modes, or no longer counts as local."}], "by_method_with_64_sites_and_one_k_point_cm⁻¹": {"r²SCAN": 429, "HSE06": 436, "PBEsol": 419, "RPBE": 424}, "methods'_range_as_%_of_their_mean": 4.1}, {"r²SCAN_wavenumber_cm⁻¹": 324, "degeneracy": 1, "lies": "in the gap between the host's phonon bands, from 244 to 345 cm⁻¹", "shares_of_its_kinetic_energy": {"P#1": 0.71, "Ge#5": 0.04, "Ge#6": 0.04}, "moves_for_a_longest_of_1": {"P#1": "-0.70 -0.02 0.71", "Ge#5": "0.09 0.08 -0.11", "Ge#6": "0.10 -0.07 -0.09", "Si#9": "-0.06 -0.01 -0.01"}, "changes_of_bonds_with_those_moves": {"P#1–Ge#5": 0.98, "P#1–Ge#6": -0.95}, "direction_of_P#1's_move": "1° from a ⟨110⟩ direction", "by_method_with_64_sites_and_one_k_point_cm⁻¹": {"r²SCAN": 329, "HSE06": 337, "PBEsol": 321, "RPBE": 324}, "methods'_range_as_%_of_their_mean": 4.7}, {"r²SCAN_wavenumber_cm⁻¹": 321, "degeneracy": 1, "lies": "in the gap between the host's phonon bands, from 244 to 345 cm⁻¹", "shares_of_its_kinetic_energy": {"P#1": 0.74, "Ge#7": 0.06, "Ge#6": 0.02}, "moves_for_a_longest_of_1": {"P#1": "-0.40 0.83 -0.38", "F#2": "0.05 0.00 0.05", "Si#3": "-0.01 0.07 -0.02", "Ge#5": "-0.03 -0.08 0.06", "Ge#6": "0.06 -0.08 -0.03", "Ge#7": "0.10 -0.10 0.10"}, "changes_of_bonds_with_those_moves": {"F#2–Si#3": -0.11, "P#1–Ge#5": -0.56, "P#1–Ge#6": -0.6, "P#1–Ge#7": 1.11, "P#1–F#2": 0.12}, "direction_of_P#1's_move": "21° from a ⟨111⟩ direction"}, {"r²SCAN_wavenumber_cm⁻¹": 268, "degeneracy": 1, "lies": "in the gap between the host's phonon bands, from 244 to 345 cm⁻¹", "shares_of_its_kinetic_energy": {"F#2": 0.46, "Si#3": 0.23, "Ge#11": 0.09, "Ge#7": 0.04, "P#1": 0.02, "Ge#8": 0.02}, "moves_for_a_longest_of_1": {"P#1": "0.10 0.10 0.10", "F#2": "0.69 0.30 0.66", "Si#3": "0.33 -0.34 0.34", "Ge#4": "-0.05 -0.05 -0.05", "Ge#7": "-0.07 -0.10 -0.08", "Ge#8": "-0.08 0.06 -0.01", "Si#9": "-0.01 0.05 0.02", "Ge#10": "-0.01 0.07 -0.08", "Ge#11": "-0.12 0.14 -0.13"}, "changes_of_bonds_with_those_moves": {"P#1–Ge#4": 0.27, "P#1–F#2": 0.8}, "direction_of_F#2's_move": "18° from a ⟨110⟩ direction", "isotopes_in_r²SCAN": [{"change": "³⁰Si in place of ²⁸Si at Si#3", "wavenumber_cm⁻¹": 266, "shift_cm⁻¹": -1.8}]}, {"r²SCAN_wavenumber_cm⁻¹": 261, "degeneracy": 1, "lies": "in the gap between the host's phonon bands, from 244 to 345 cm⁻¹", "shares_of_its_kinetic_energy": {"F#2": 0.57, "Si#3": 0.12, "Ge#11": 0.06, "Ge#7": 0.05, "Ge#10": 0.03}, "moves_for_a_longest_of_1": {"P#1": "0.06 -0.03 0.05", "F#2": "-0.16 0.98 0.15", "Si#3": "-0.22 0.19 -0.23", "Ge#7": "0.00 -0.14 0.03", "Ge#8": "-0.01 0.01 0.09", "Ge#10": "0.08 -0.01 -0.08", "Ge#11": "0.10 -0.08 0.11"}, "changes_of_bonds_with_those_moves": {"F#2–Si#3": 0.19, "P#1–F#2": 0.43}, "direction_of_F#2's_move": "13° from a ⟨100⟩ direction"}, {"r²SCAN_wavenumber_cm⁻¹": 261, "degeneracy": 1, "lies": "in the gap between the host's phonon bands, from 244 to 345 cm⁻¹", "shares_of_its_kinetic_energy": {"F#2": 0.63, "Ge#8": 0.07, "Ge#10": 0.06}, "moves_for_a_longest_of_1": {"F#2": "0.68 0.20 -0.70", "Si#3": "-0.07 0.04 -0.03", "Ge#5": "0.02 -0.02 0.05", "Ge#6": "-0.05 0.03 -0.03", "Ge#7": "0.06 -0.03 -0.05", "Ge#8": "-0.16 -0.05 0.01", "Si#9": "-0.04 0.04 0.04", "Ge#10": "0.03 0.04 0.15"}, "direction_of_F#2's_move": "11° from a ⟨110⟩ direction"}], "light_atoms_in_r²SCAN": [{"atom": "F#2", "neighbours_Å": {"Si#3": 1.835}, "principal_axes": [{"axis": "-0.65 0.41 -0.64", "force_constant_eV/Å²": 7.09, "own_wavenumber_cm⁻¹": 319, "quartiles_cm⁻¹": [270, 340, 360]}, {"axis": "0.29 0.91 0.29", "force_constant_eV/Å²": 4.5, "own_wavenumber_cm⁻¹": 254, "quartiles_cm⁻¹": [240, 260, 270]}, {"axis": "0.70 -0.01 -0.71", "force_constant_eV/Å²": 4.11, "own_wavenumber_cm⁻¹": 243, "quartiles_cm⁻¹": [230, 260, 260]}]}, {"atom": "P#1", "neighbours_Å": {"Ge#4": 2.377, "Ge#5": 2.442, "Ge#6": 2.442, "Ge#7": 2.455, "F#2": 2.573}, "principal_axes": [{"axis": "-0.59 -0.55 -0.59", "force_constant_eV/Å²": 13.3, "own_wavenumber_cm⁻¹": 341, "quartiles_cm⁻¹": [350, 360, 370]}, {"axis": "-0.70 -0.02 0.72", "force_constant_eV/Å²": 10.9, "own_wavenumber_cm⁻¹": 309, "quartiles_cm⁻¹": [320, 320, 320]}, {"axis": "0.41 -0.83 0.37", "force_constant_eV/Å²": 10.8, "own_wavenumber_cm⁻¹": 308, "quartiles_cm⁻¹": [320, 320, 320]}]}], "bonds_by_method_with_64_sites_and_one_k_point_Å": {"F#2–Si#3": {"r²SCAN": 1.809, "HSE06": 1.81, "PBEsol": 1.843, "RPBE": 1.873}, "mean from P#1 to Ge#4, Ge#5, Ge#6 and Ge#7": {"r²SCAN": 2.43, "HSE06": 2.426, "PBEsol": 2.426, "RPBE": 2.433}}, "host_crystal": {"primitive_cell_Å": ["2.7734 -2.7734 0.0000", "-2.7734 0.0000 -2.7734", "2.7734 2.7734 0.0000"], "supercell_matrices": {"64 sites": [[2, 4, 2], [2, 0, 2], [2, 0, -2]]}}, "run_times": ["r²SCAN relaxation, force constants and local modes, in VASP, in the small cell, on a 2×2×2 k-mesh (65 atoms): 8,631 s on 32 vCPUs (AMD EPYC).", "r²SCAN relaxation and displacements, in VASP, in the small cell (65 atoms): 815 s on 16 vCPUs (AMD EPYC).", "HSE06 relaxation and displacements, in VASP, in the small cell (65 atoms): 1,944 s on 32 vCPUs (AMD EPYC).", "PBEsol relaxation and displacements, in VASP, in the small cell (65 atoms): 633 s on 16 vCPUs (AMD EPYC).", "RPBE relaxation and displacements, in VASP, in the small cell (65 atoms): 332 s on 16 vCPUs (AMD EPYC).", "r²SCAN single point at another spin, in VASP, in the small cell (65 atoms): 256 s on 16 vCPUs (AMD EPYC)."]}